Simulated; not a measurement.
{"material": "P6₃mc ZnS(10-10) on I4/mmm Bi₂O₂Se(101)", "family": "junctions of semiconductors and insulators", "design": {"substrate": "Bi2O2Se", "film": "ZnS P6_3mc", "fit": 1}, "method": "One abrupt interface between two stoichiometric slabs in vacuum, at 0 K, with the film strained to the substrate. Indices are on the axes of each space group's standard setting. Each crystal was relaxed beforehand in r²SCAN+rVV10 in VASP. The learned potential PET-MAD ranked its faces and endings, and with D3 chose the arrangement, and but for magnetic metals and some other magnets set the film's thinning and inner displacements and each slab's far face, which DFT holds as they are. r²SCAN+rVV10 in our DFT code (PAW, 480 eV, dipole correction) relaxed up to 6 Å on each side of the interface, and the same atoms of each slab alone, for up to three pairs of endings. The values are those of the pair with the highest work of separation less the cost of its two cuts, which is the potential's. Band edges are those of the unstrained bulk crystals in HSE06, plus any spin–orbit shift, lined up by the atoms' potentials in each slab's middle, and followed to the interface along any field there. The spin–orbit shifts of Bi₂O₂Se are HSE06's own, on that build. They're how far the whole zone's edges move, against the mean potential, when the coupling is turned on. The spin–orbit shifts of ZnS are from r²SCAN in VASP.", "check_against_measurements": {"summary": "The valence offsets were compared with published measurements on 103 pairs, whatever face was measured, and the conduction offsets on 40, many of them derived from measured gaps. They were 0.91 and 0.93 eV off (root mean square). Half of the valence offsets were within 0.38 eV, but 19 missed by over 1 eV, and the worst by 3.9 eV. Sorted afterwards, those with a face that is said to be made neutral by a partly filled plane, or with a warning of a field, did no better than predicting no change, and those with a gap of over 6 eV were about 1.2 eV off. The work and the dipole are unchecked. About a fifth of the library was added after this comparison: most of its magnets, ordered alloys and semimetals, every crystal of over 24 atoms, and those with Pr, Nd or a noble gas.", "properties": {"valence offset": {"bar": "missed, with a mean error in a change of 0.92 eV, against a bar of 0.35 and 1.76 for predicting no change", "least_change_taken_as_resolved": "0.95 eV"}, "conduction offset": {"bar": "missed, with a mean error in a change of 0.70 eV, against a bar of 0.35 and 1.42 for predicting no change", "least_change_taken_as_resolved": "0.95 eV"}}}, "warnings": ["Nothing tests how far the two crystals would react in time, or whether this interface could be grown. Other faces, endings or oxygen contents can give very different values."], "caution": "Some of these results are doubtful; see the notes after them.", "substrate": {"formula": "Bi2O2Se", "space_group": "I4/mmm", "lattice_lengths_A": [3.884, 3.884, 12.224], "face": "(101)", "cells_in_the_ending": 1, "outer_planes_before_relaxing": "Bi, O at 0.4 Å, Se at 1.3 Å, O at 2.2 Å", "on_the_relaxed_bare_face": "each element's outermost atom lies at a depth of 0.0 Å for Bi, 0.2 Å for O and 1.1 Å for Se", "hse06_gap_eV": 0.86, "r2scan_rvv10_gap_without_spin_orbit_coupling_eV": 0.85, "spin_orbit_coupling_included": true, "bare_ionisation_energy_eV": 4.83, "bare_electron_affinity_eV": 3.98}, "film": {"formula": "ZnS", "space_group": "P6_3mc", "lattice_lengths_A": [3.796, 3.796, 12.425], "face": "(10-10)", "cells_in_the_ending": 1, "outer_planes_before_relaxing": "ZnS, Zn₂S₂ at 1.1 Å, ZnS at 2.2 Å", "on_the_relaxed_bare_face": "each element's outermost atom lies at a depth of 0.0 Å for S and 0.6 Å for Zn", "note": "The lattice lengths are the unstrained crystal's, and the bare levels the strained film's.", "hse06_gap_eV": 3.44, "r2scan_rvv10_gap_without_spin_orbit_coupling_eV": 2.73, "spin_orbit_coupling_included": true, "bare_ionisation_energy_eV": 6.83, "bare_electron_affinity_eV": 3.38}, "fit": "1 cell of ZnS(10-10) on 2 of Bi₂O₂Se(101), with [1-210] along [010], in 49.8 Å² and 108 atoms; the film is strained by +3.2% and +2.3% in the plane and −2.0% along its normal", "values": {"valence_offset_eV": -1.0, "conduction_offset_eV": 1.58, "work_of_separation_J_per_m2": 0.62, "shortest_distance_across_A": 2.42, "interface_dipole_eV": 0.99, "alignment": "straddling (type I), with the lower conduction edge in Bi₂O₂Se and the higher valence edge in Bi₂O₂Se"}, "standard_errors": {}, "definitions": {"valence_offset_eV": "The film's valence edge less the substrate's.", "conduction_offset_eV": "The film's conduction edge less the substrate's.", "work_of_separation_J_per_m2": "The energy to part the interface into two relaxed slabs, with the film still strained.", "shortest_distance_across_A": "The shortest distance between an atom of the substrate and one of the film.", "interface_dipole_eV": "How far joining raises the film's levels against the substrate's, from where a common vacuum level puts them."}, "search": ["the learned potential PET-MAD, with D3's dispersion, relaxed 32 placings, and has a work of separation of 0.65 J/m² for this one", "Bi₂O₂Se ends, before relaxing and in one cell of its face, in Bi, O at 0.4 Å, Se at 1.3 Å, O at 2.2 Å", "ZnS ends, before relaxing and in one cell of its face, in ZnS, Zn₂S₂ at 1.1 Å, ZnS at 2.2 Å", "this ZnS is the 4H polytype, with four planes of anions to a repeat"], "other_endings": [], "bonding": "shortest distance across 2.42 Å (Zn–Se, the film's atom first); contacts within 1.17 times their covalent radii and 0.7 Å of both atoms' shortest: Zn–Se 2.0 per nm² at 2.42 Å, S–Bi 2.0 per nm² at 2.78 Å", "structure": {"cell_A": [[3.884, 0.0, 0.0], [0.0, 12.826, 0.0], [0.0, 0.0, 56.0]], "symbols": "Bi O Se O Bi Bi O Se O Bi Bi O Se O Bi Bi O Se O Bi Bi O Se O Bi Bi O Se O Bi Bi O Se O Bi Bi O Se O Bi Bi O Se O Bi Bi O Se O Bi Bi O Se O Bi Bi O Se O Bi Zn S Zn Zn S S Zn S Zn S Zn Zn S S Zn S Zn S Zn Zn S S Zn S Zn S Zn Zn S S Zn S Zn S Zn Zn S S Zn S Zn S Zn Zn S S Zn S", "substrate_atoms": 60, "positions_from_the_learned_potential_A": [[3.87, 1.36, 7.55], [1.94, 2.59, 7.73], [0.01, 5.84, 8.65], [3.88, 2.23, 9.53], [1.94, 3.43, 9.74], [3.88, 0.46, 11.12], [1.94, 1.75, 11.41], [3.88, 4.71, 12.33], [3.88, 1.2, 13.26], [1.94, 2.41, 13.64], [1.94, 5.83, 14.72], [1.94, 0.62, 15.11], [3.88, 3.53, 16.03], [3.88, 0.03, 16.96], [1.94, 1.23, 17.34], [1.94, 4.65, 18.43], [3.88, 5.85, 18.81], [3.88, 2.35, 19.73], [1.94, 5.27, 20.66], [1.94, 0.05, 21.04], [1.94, 3.48, 22.13], [3.88, 4.68, 22.51], [3.88, 1.18, 23.33], [1.94, 4.18, 24.32], [0.0, 5.34, 24.64], [1.94, 2.26, 26.03], [3.88, 3.64, 26.25], [3.88, 0.17, 26.92], [1.94, 2.96, 28.07], [0.0, 4.16, 28.32], [1.93, 7.77, 7.55], [3.88, 9.01, 7.73], [1.95, 12.25, 8.65], [1.94, 8.64, 9.53], [3.88, 9.84, 9.74], [1.94, 6.87, 11.12], [0.0, 8.17, 11.41], [1.94, 11.12, 12.33], [1.94, 7.62, 13.26], [3.88, 8.82, 13.64], [3.88, 12.24, 14.72], [3.88, 7.03, 15.11], [1.94, 9.94, 16.03], [1.94, 6.44, 16.96], [3.88, 7.64, 17.34], [3.88, 11.06, 18.43], [1.94, 12.27, 18.81], [1.94, 8.77, 19.73], [3.88, 11.68, 20.66], [3.88, 6.47, 21.04], [3.88, 9.89, 22.13], [1.94, 11.09, 22.51], [1.94, 7.57, 23.47], [3.88, 10.53, 24.37], [1.94, 11.85, 24.66], [0.0, 8.96, 25.98], [1.94, 10.07, 26.21], [1.94, 6.31, 27.69], [0.0, 9.85, 27.97], [1.94, 10.95, 28.31], [3.88, 0.86, 47.83], [3.88, 2.94, 48.45], [1.94, 3.78, 47.46], [1.94, 10.28, 46.8], [1.94, 6.09, 47.45], [1.93, 12.5, 47.35], [3.88, 6.58, 46.38], [3.88, 9.22, 46.32], [1.93, 0.56, 45.07], [1.93, 2.87, 45.16], [3.88, 3.67, 44.1], [3.88, 10.05, 44.08], [3.88, 6.03, 44.09], [3.88, 12.43, 44.13], [1.93, 6.85, 43.06], [1.94, 9.22, 43.08], [3.88, 0.44, 41.94], [3.87, 2.81, 41.92], [1.93, 3.64, 40.89], [1.94, 10.05, 40.9], [1.93, 6.02, 40.88], [1.93, 12.43, 40.9], [3.88, 6.85, 39.84], [3.88, 9.22, 39.86], [1.93, 0.44, 38.72], [1.93, 2.81, 38.7], [3.87, 3.64, 37.66], [3.88, 10.05, 37.68], [3.88, 6.02, 37.66], [3.88, 12.43, 37.68], [1.93, 6.85, 36.62], [1.94, 9.22, 36.64], [3.88, 0.44, 35.5], [3.87, 2.81, 35.48], [1.93, 3.64, 34.46], [1.93, 10.13, 34.51], [1.93, 6.01, 34.42], [1.93, 12.48, 34.42], [3.88, 6.93, 33.43], [3.88, 9.25, 33.57], [1.94, 0.25, 32.13], [1.93, 2.82, 32.2], [3.87, 3.93, 31.71], [3.88, 10.11, 31.42], [3.88, 6.14, 31.2], [3.88, 12.4, 31.08], [1.94, 6.99, 30.01], [1.93, 9.24, 30.48]], "relaxed_positions_A": [[3.87, 1.36, 7.55], [1.94, 2.59, 7.73], [0.01, 5.84, 8.65], [3.88, 2.23, 9.53], [1.94, 3.43, 9.74], [3.88, 0.46, 11.12], [1.94, 1.75, 11.41], [3.88, 4.71, 12.33], [3.88, 1.2, 13.26], [1.94, 2.41, 13.64], [1.94, 5.83, 14.72], [1.94, 0.62, 15.11], [3.88, 3.53, 16.03], [3.88, 0.03, 16.96], [1.94, 1.23, 17.34], [1.94, 4.65, 18.43], [3.88, 5.85, 18.81], [3.88, 2.35, 19.73], [1.94, 5.27, 20.66], [1.94, 0.05, 21.04], [1.94, 3.48, 22.13], [3.88, 4.68, 22.51], [3.88, 1.17, 23.34], [1.94, 4.18, 24.33], [0.0, 5.34, 24.62], [1.94, 2.29, 26.04], [3.89, 3.64, 26.27], [3.88, 0.17, 26.94], [1.94, 2.97, 28.08], [-0.0, 4.15, 28.33], [1.93, 7.77, 7.55], [3.88, 9.01, 7.73], [1.95, 12.25, 8.65], [1.94, 8.64, 9.53], [3.88, 9.84, 9.74], [1.94, 6.87, 11.12], [0.0, 8.17, 11.41], [1.94, 11.12, 12.33], [1.94, 7.62, 13.26], [3.88, 8.82, 13.64], [3.88, 12.24, 14.72], [3.88, 7.03, 15.11], [1.94, 9.94, 16.03], [1.94, 6.44, 16.96], [3.88, 7.64, 17.34], [3.88, 11.06, 18.43], [1.94, 12.27, 18.81], [1.94, 8.77, 19.73], [3.88, 11.68, 20.66], [3.88, 6.47, 21.04], [3.88, 9.89, 22.13], [1.94, 11.09, 22.51], [1.94, 7.56, 23.47], [3.89, 10.52, 24.38], [1.94, 11.84, 24.66], [-0.0, 8.96, 26.0], [1.94, 10.06, 26.23], [1.94, 6.32, 27.71], [-0.0, 9.85, 27.99], [1.94, 10.96, 28.32], [3.88, 0.85, 47.86], [3.88, 2.93, 48.48], [1.94, 3.78, 47.48], [1.94, 10.28, 46.82], [1.94, 6.08, 47.47], [1.94, 12.49, 47.37], [3.88, 6.57, 46.4], [3.88, 9.21, 46.34], [1.94, 0.55, 45.1], [1.94, 2.87, 45.19], [3.88, 3.66, 44.13], [3.89, 10.05, 44.11], [3.88, 6.03, 44.11], [3.88, 12.43, 44.16], [1.94, 6.84, 43.09], [1.94, 9.21, 43.11], [3.88, 0.43, 41.97], [3.87, 2.8, 41.95], [1.93, 3.63, 40.91], [1.94, 10.04, 40.92], [1.94, 6.01, 40.91], [1.94, 12.42, 40.93], [3.88, 6.84, 39.87], [3.89, 9.21, 39.88], [1.94, 0.43, 38.75], [1.93, 2.8, 38.73], [3.87, 3.63, 37.69], [3.88, 10.04, 37.7], [3.88, 6.01, 37.69], [3.88, 12.42, 37.71], [1.94, 6.84, 36.65], [1.94, 9.21, 36.66], [3.88, 0.43, 35.53], [3.87, 2.8, 35.51], [1.93, 3.63, 34.48], [1.94, 10.12, 34.53], [1.93, 6.0, 34.45], [1.94, 12.47, 34.45], [3.88, 6.92, 33.45], [3.88, 9.25, 33.59], [1.94, 0.24, 32.15], [1.93, 2.8, 32.22], [3.87, 3.91, 31.71], [3.88, 10.09, 31.42], [3.88, 6.12, 31.22], [3.88, 12.4, 31.1], [1.94, 6.97, 30.04], [1.94, 9.22, 30.49]], "largest_force_eV_per_A": 0.036}, "notes_on_the_results": {"known_limit": "The library's P6₃mc ZnS is the 4H polytype, and not wurtzite, which has the same space group. Our DFT code often warns that a k-mesh, which is shifted off Γ, lacks the crystal's symmetry. For 107 bulk crystals with that warning, the HSE06 gaps were within 0.1 eV of VASP's. Its effect on the slabs is untested.", "warnings": ["The comparison with measurements had no search of the whole zone, and took every spin–orbit shift from r²SCAN, so it doesn't test how the edges of Bi₂O₂Se are found here."]}, "run_times": ["structure search with the learned potential PET-MAD and D3 (108 atoms): 200 s on 16 vCPUs (AMD EPYC).", "r²SCAN+rVV10 potentials and edges of a bulk crystal in our DFT code, 2 runs (5 to 8 atoms): 5 to 7 s each on 16 vCPUs (AMD EPYC).", "HSE06 band edges of a bulk crystal in our DFT code, 2 runs (5 to 8 atoms): 6 to 20 s each on 16 vCPUs (AMD EPYC, Intel Xeon).", "r²SCAN+rVV10 relaxation of a slab in our DFT code, 3 runs (48 to 108 atoms): 58 to 201 s each on 16 vCPUs (AMD EPYC, Intel Xeon).", "r²SCAN+rVV10 single point of a slab in our DFT code, 3 runs (48 to 108 atoms): 18 to 108 s each on 16 vCPUs (AMD EPYC).", "HSE06 band edges of Bi₂O₂Se, at listed points and over the zone, in our DFT code (5 atoms): 14 s on 16 vCPUs (AMD EPYC).", "HSE06 band edges of Bi₂O₂Se over the zone, without and with spin–orbit coupling, each started from r²SCAN, in our DFT code (5 atoms): 34 s on 16 vCPUs (Intel Xeon).", "HSE06 band edges of ZnS, at listed points and over the zone, in our DFT code (8 atoms): 13 s on 16 vCPUs (AMD EPYC)."]}